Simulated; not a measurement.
{"material": "P6₃/mmc Tb(10-10) on F-43m CdS(110)", "family": "metals on semiconductors and insulators", "design": {"substrate": "CdS F-43m", "film": "Tb", "fit": 1}, "method": "One abrupt interface between two stoichiometric slabs in vacuum, at 0 K, with the film strained to the substrate. Indices are on the axes of each space group's standard setting. Each crystal was relaxed beforehand in r²SCAN+rVV10 in VASP. The learned potential PET-MAD ranked its faces and endings, and with D3 chose the arrangement, and but for magnetic metals and some other magnets set the film's thinning and inner displacements and each slab's far face, which DFT holds as they are. r²SCAN+rVV10 in our DFT code (PAW, 480 eV, dipole correction) relaxed up to 6 Å on each side of the interface, and the same atoms of each slab alone, for up to three pairs of endings. The values are those of the pair with the highest work of separation less the cost of its two cuts, which is the potential's less what the bare slabs gain in DFT. Band edges are those of the unstrained bulk crystals in HSE06, plus any spin–orbit shift from r²SCAN in VASP, lined up by the atoms' potentials in each slab's middle, and followed to the interface along any field there.", "check_against_measurements": {"summary": "The barriers were compared with published measurements on 249 pairs, whatever face was measured and with a pair's two barriers related by its measured gap, and were 0.45 eV off for electrons and 0.53 for holes (root mean square), with the largest misses on wide gaps. Their differences between two substrates under one metal beat predicting none, though for electrons only narrowly without the gaps of over 5 eV, but those between two metals on one substrate didn't: they were 0.44 eV off against 0.38, though 70% of those measured at 0.2 eV or more had the right sign. The works were compared with those of 62 pairs, mostly from liquid drops on ceramics or glass and then raised by 28% (the median by which the solid metals' calculated surface energies exceed their liquids' measured surface tensions), and were 0.76 J/m² too high on average, most of all on nitrides, SiC and diamond, and their differences were worse than predicting none (1.04 against 0.54 J/m²). The dipole is unchecked. Where two metals' barriers were calculated to differ by 0.65 eV or more, the measured difference was typically a third of that, so a ranking of metals is the calculation's, and may not hold in real contacts. The 25 electron barriers that were calculated at 0.6 eV or less, with 1.5 eV or more for holes, were 0.5 eV too low on average. About a fifth of the library was added after this comparison: most of its magnets, ordered alloys and semimetals, every crystal of over 24 atoms, and those with Pr, Nd or a noble gas. Eleven electron barriers with those metals, seven of them Cr's, were then 0.77 eV off, or 0.43 without Cr on BN, which was 2.2 eV too low. Three more were stopped unfinished.", "properties": {"electron barrier": {"bar": "missed, with an error in a change of substrate of 0.63 eV, against a bar of 0.40 and 1.31 for predicting no change", "least_change_taken_as_resolved": "0.65 eV"}, "hole barrier": {"bar": "missed, with an error in a change of substrate of 0.80 eV, against a bar of 0.40 and 1.71 for predicting no change", "least_change_taken_as_resolved": "0.8 eV"}}, "failed": {"a barrier's change between two metals on one substrate": "an error of 0.44 eV, against a bar of 0.40 and 0.38 for predicting no change", "work of separation": "an error in a change of 1.04 J/m², against a bar of 0.45 and 0.54 for predicting no change"}}, "known_limit": "Against measurements of liquid metals on crystals with a gap, this method's works of separation did worse than predicting no change. They are those of ideal, clean faces, and can be many times the measured ones, above all on diamond, SiC and nitrides. Where our DFT code holds a lanthanide's 4f shell in the core, it uses pslibrary's PAW files with an added f projector. That projector was set by agreement with VASP, so a repeat in VASP isn't wholly independent. Our DFT code often warns that a k-mesh, which is shifted off Γ, lacks the crystal's symmetry. For 107 bulk crystals with that warning, the HSE06 gaps were within 0.1 eV of VASP's. Its effect on the slabs is untested.", "warnings": ["The 4f electrons of Tb are held in the core, as for a trivalent atom, by pslibrary's PAW files with an added f projector that was set by agreement with VASP.", "Nothing tests how far the two crystals would react in time, or whether this interface could be grown. Other faces, endings or oxygen contents can give very different values."], "caution": "Some of these results are doubtful; see the notes after them.", "substrate": {"formula": "CdS", "space_group": "F-43m", "lattice_lengths_A": [5.862, 5.862, 5.862], "face": "(110)", "cells_in_the_ending": 1, "outer_planes_before_relaxing": "CdS, CdS at 2.1 Å", "on_the_relaxed_bare_face": "each element's outermost atom lies at a depth of 0.0 Å for S and 0.7 Å for Cd", "hse06_gap_eV": 2.11, "r2scan_rvv10_gap_without_spin_orbit_coupling_eV": 1.5, "spin_orbit_coupling_included": true, "bare_ionisation_energy_eV": 6.69, "bare_electron_affinity_eV": 4.58}, "film": {"formula": "Tb", "space_group": "P6_3/mmc", "lattice_lengths_A": [3.636, 3.636, 5.632], "face": "(10-10)", "cells_in_the_ending": 1, "outer_planes_before_relaxing": "Tb, Tb at 1.0 Å", "note": "The lattice lengths are the unstrained crystal's, and the bare levels the strained film's.", "bare_work_function_eV": 3.43}, "fit": "6 cells of Tb(10-10) on 5 of CdS(110), with [1-210] along [1-1-2], in 121.5 Å² and 158 atoms; the film is strained by +3.1% and −4.1% in the plane and +0.2% along its normal", "values": {"electron_barrier_eV": -0.19, "hole_barrier_eV": 2.3, "work_of_separation_J_per_m2": 2.27, "shortest_distance_across_A": 2.62, "interface_dipole_eV": -0.97}, "standard_errors": {"electron_barrier_eV": 0.2, "hole_barrier_eV": 0.2, "interface_dipole_eV": 0.2}, "definitions": {"electron_barrier_eV": "The substrate's conduction edge less the Fermi level.", "hole_barrier_eV": "The Fermi level less the substrate's valence edge.", "work_of_separation_J_per_m2": "The energy to part the interface into two relaxed slabs, with the film still strained.", "shortest_distance_across_A": "The shortest distance between an atom of the substrate and one of the film.", "interface_dipole_eV": "How far joining raises the film's levels against the substrate's, from where a common vacuum level puts them.", "standard_errors": "Rough allowances for tied endings, a field in a slab, charge in r²SCAN's bands or a semimetal's gap on the k-mesh. They aren't statistical, and leave out the method's own error."}, "search": ["the learned potential PET-MAD, with D3's dispersion, relaxed 32 placings, and has a work of separation of 2.36 J/m² for this one", "CdS ends, before relaxing and in one cell of its face, in CdS, CdS at 2.1 Å", "Tb ends, before relaxing and in one cell of its face, in Tb, Tb at 1.0 Å", "the potential has no spin, and was given Y in place of Tb"], "other_endings": [], "bonding": "shortest distance across 2.62 Å (Tb–S, the film's atom first); contacts within 1.17 times their covalent radii and 0.7 Å of both atoms' shortest: Tb–S 13.2 per nm² at 2.62–3.06 Å, Tb–Cd 12.3 per nm² at 2.92–3.52 Å", "structure": {"cell_A": [[4.145, 5.862, 0.0], [-12.435, 11.724, 0.0], [0.0, 0.0, 48.0]], "symbols": "Cd S Cd S Cd S Cd S Cd S Cd S Cd S Cd S Cd S Cd S Cd S Cd S Cd S Cd S Cd S Cd S Cd S Cd S Cd S Cd S Cd S Cd S Cd S Cd S Cd S Cd S Cd S Cd S Cd S Cd S Cd S Cd S Cd S Cd S Cd S Cd S Cd S Cd S Cd S Cd S Cd S Cd S Cd S Cd S Cd S Cd S Cd S Cd S Cd S Cd S Cd S Cd S Cd S Cd S Cd S Tb Tb Tb Tb Tb Tb Tb Tb Tb Tb Tb Tb Tb Tb Tb Tb Tb Tb Tb Tb Tb Tb Tb Tb Tb Tb Tb Tb Tb Tb Tb Tb Tb Tb Tb Tb Tb Tb Tb Tb Tb Tb Tb Tb Tb Tb Tb Tb", "substrate_atoms": 110, "positions_from_the_learned_potential_A": [[-8.28, 12.17, 8.07], [-6.21, 13.31, 7.42], [-6.21, 14.69, 9.52], [-8.28, 16.14, 9.69], [-8.29, 11.77, 11.75], [-6.21, 13.23, 11.66], [-6.22, 14.66, 13.76], [-8.29, 16.12, 13.76], [-8.29, 11.72, 15.83], [-6.22, 13.19, 15.83], [-6.22, 14.66, 17.91], [-8.29, 16.12, 17.91], [-8.29, 11.72, 19.98], [-6.22, 13.19, 19.98], [-6.22, 14.66, 22.05], [-8.29, 16.12, 22.05], [-8.32, 11.74, 24.09], [-6.29, 13.22, 24.13], [-6.21, 14.74, 26.09], [-8.22, 16.22, 26.22], [-7.76, 10.26, 28.53], [-5.87, 14.06, 28.59], [-4.14, 6.3, 8.07], [-2.06, 7.45, 7.42], [-2.07, 8.83, 9.52], [-4.14, 10.28, 9.69], [-4.14, 5.91, 11.75], [-2.07, 7.37, 11.66], [-2.07, 8.79, 13.76], [-4.15, 10.26, 13.76], [-4.15, 5.86, 15.83], [-2.07, 7.33, 15.83], [-2.07, 8.79, 17.91], [-4.15, 10.26, 17.91], [-4.15, 5.86, 19.98], [-2.07, 7.33, 19.98], [-2.07, 8.79, 22.05], [-4.15, 10.26, 22.05], [-4.11, 5.85, 24.1], [-2.08, 7.37, 24.18], [-2.24, 9.07, 26.03], [-4.47, 10.2, 26.08], [-3.33, 4.85, 28.64], [-2.75, 8.11, 28.46], [-4.14, 12.17, 8.07], [-6.21, 7.45, 7.42], [-6.21, 8.83, 9.52], [-8.28, 10.28, 9.69], [-4.14, 11.77, 11.75], [-6.21, 7.37, 11.66], [-6.22, 8.79, 13.76], [-8.29, 10.26, 13.76], [-4.15, 11.72, 15.83], [-6.22, 7.33, 15.83], [-6.22, 8.79, 17.91], [-8.29, 10.26, 17.91], [-4.15, 11.72, 19.98], [-6.22, 7.33, 19.98], [-6.22, 8.79, 22.05], [-8.29, 10.26, 22.05], [-4.27, 11.72, 24.07], [-6.25, 7.16, 24.04], [-6.3, 8.4, 26.18], [-8.18, 10.12, 26.04], [-5.05, 11.11, 28.42], [-6.8, 6.79, 28.31], [0.01, 0.44, 8.07], [-10.36, 13.31, 7.42], [2.08, 2.96, 9.52], [0.01, 4.42, 9.69], [0.0, 0.05, 11.75], [-10.36, 13.23, 11.66], [2.07, 2.93, 13.76], [0.0, 4.4, 13.76], [0.0, 0.0, 15.83], [-10.36, 13.19, 15.83], [2.07, 2.93, 17.91], [0.0, 4.4, 17.91], [0.0, 0.0, 19.98], [-10.36, 13.19, 19.98], [2.07, 2.93, 22.05], [0.0, 4.4, 22.05], [-12.36, 11.73, 24.09], [-10.35, 13.28, 24.25], [2.09, 3.18, 26.16], [0.06, 4.72, 26.26], [-8.04, 17.25, 28.58], [-10.09, 14.57, 29.06], [0.01, 6.3, 8.07], [2.08, 7.45, 7.42], [-2.07, 2.96, 9.52], [-4.14, 4.42, 9.69], [0.0, 5.91, 11.75], [2.08, 7.37, 11.66], [-2.07, 2.93, 13.76], [-4.15, 4.4, 13.76], [0.0, 5.86, 15.83], [2.07, 7.33, 15.83], [-2.07, 2.93, 17.91], [-4.15, 4.4, 17.91], [0.0, 5.86, 19.98], [2.07, 7.33, 19.98], [-2.07, 2.93, 22.05], [-4.15, 4.4, 22.05], [0.02, 5.97, 24.0], [2.14, 7.32, 24.08], [-1.95, 3.11, 25.91], [-4.13, 4.37, 26.2], [-0.19, 7.2, 27.96], [-0.94, 1.95, 27.98], [-2.59, 5.86, 40.58], [-3.97, 8.79, 39.46], [-3.63, 4.39, 37.51], [-5.01, 7.33, 36.4], [-2.58, 5.89, 34.38], [-3.84, 8.8, 33.09], [-3.54, 4.5, 31.49], [-4.89, 7.6, 29.91], [-10.19, 14.65, 40.58], [0.86, 5.86, 39.46], [-11.23, 13.19, 37.51], [-0.17, 4.4, 36.4], [-10.22, 14.64, 34.35], [0.84, 5.83, 33.19], [-11.34, 13.18, 31.12], [0.02, 4.25, 29.02], [-0.52, 8.79, 40.58], [-6.05, 5.86, 39.46], [-1.55, 7.33, 37.51], [-2.93, 10.26, 36.4], [-0.51, 8.79, 34.25], [-6.06, 5.97, 33.1], [-1.47, 7.14, 30.87], [-2.35, 10.34, 29.81], [-12.26, 11.72, 40.58], [-1.21, 2.93, 39.46], [-9.15, 16.12, 37.51], [1.9, 7.33, 36.4], [-12.27, 11.67, 34.28], [-1.15, 2.93, 33.25], [-9.28, 16.09, 31.26], [1.87, 7.49, 30.18], [-7.43, 8.79, 40.58], [-8.81, 11.72, 39.46], [-4.32, 13.19, 37.51], [-9.84, 10.26, 36.4], [-7.44, 8.82, 34.19], [-8.87, 11.79, 33.25], [-4.23, 13.2, 30.75], [-10.04, 10.17, 30.47], [-5.35, 11.72, 40.58], [-6.74, 14.65, 39.46], [-6.39, 10.26, 37.51], [-7.77, 13.19, 36.4], [-5.32, 11.71, 34.31], [-6.79, 14.51, 33.18], [-6.36, 10.39, 31.27], [-7.95, 13.17, 29.89]], "relaxed_positions_A": [[-8.28, 12.17, 8.07], [-6.21, 13.31, 7.42], [-6.21, 14.69, 9.52], [-8.28, 16.14, 9.69], [-8.29, 11.77, 11.75], [-6.21, 13.23, 11.66], [-6.22, 14.66, 13.76], [-8.29, 16.12, 13.76], [-8.29, 11.72, 15.83], [-6.22, 13.19, 15.83], [-6.22, 14.66, 17.91], [-8.29, 16.12, 17.91], [-8.29, 11.72, 19.98], [-6.22, 13.19, 19.98], [-6.22, 14.66, 22.05], [-8.29, 16.12, 22.05], [-8.31, 11.73, 24.14], [-6.28, 13.23, 24.12], [-6.19, 14.78, 26.1], [-8.26, 16.19, 26.17], [-7.59, 9.91, 28.69], [-5.87, 14.04, 28.54], [-4.14, 6.3, 8.07], [-2.06, 7.45, 7.42], [-2.07, 8.83, 9.52], [-4.14, 10.28, 9.69], [-4.14, 5.91, 11.75], [-2.07, 7.37, 11.66], [-2.07, 8.79, 13.76], [-4.15, 10.26, 13.76], [-4.15, 5.86, 15.83], [-2.07, 7.33, 15.83], [-2.07, 8.79, 17.91], [-4.15, 10.26, 17.91], [-4.15, 5.86, 19.98], [-2.07, 7.33, 19.98], [-2.07, 8.79, 22.05], [-4.15, 10.26, 22.05], [-4.11, 5.8, 24.17], [-2.1, 7.35, 24.15], [-2.29, 9.09, 25.99], [-4.52, 10.2, 26.06], [-3.23, 4.93, 28.7], [-2.86, 8.07, 28.35], [-4.14, 12.17, 8.07], [-6.21, 7.45, 7.42], [-6.21, 8.83, 9.52], [-8.28, 10.28, 9.69], [-4.14, 11.77, 11.75], [-6.21, 7.37, 11.66], [-6.22, 8.79, 13.76], [-8.29, 10.26, 13.76], [-4.15, 11.72, 15.83], [-6.22, 7.33, 15.83], [-6.22, 8.79, 17.91], [-8.29, 10.26, 17.91], [-4.15, 11.72, 19.98], [-6.22, 7.33, 19.98], [-6.22, 8.79, 22.05], [-8.29, 10.26, 22.05], [-4.28, 11.72, 24.09], [-6.25, 7.14, 24.0], [-6.36, 8.41, 26.15], [-8.2, 10.2, 26.13], [-5.07, 11.15, 28.44], [-6.79, 6.7, 28.18], [0.01, 0.44, 8.07], [-10.36, 13.31, 7.42], [2.08, 2.96, 9.52], [0.01, 4.42, 9.69], [0.0, 0.05, 11.75], [-10.36, 13.23, 11.66], [2.07, 2.93, 13.76], [0.0, 4.4, 13.76], [0.0, 0.0, 15.83], [-10.36, 13.19, 15.83], [2.07, 2.93, 17.91], [0.0, 4.4, 17.91], [0.0, 0.0, 19.98], [-10.36, 13.19, 19.98], [2.07, 2.93, 22.05], [0.0, 4.4, 22.05], [-12.37, 11.75, 24.1], [-10.35, 13.28, 24.24], [2.03, 3.13, 26.24], [0.05, 4.75, 26.29], [-8.08, 17.14, 28.55], [-10.04, 14.58, 29.0], [0.01, 6.3, 8.07], [2.08, 7.45, 7.42], [-2.07, 2.96, 9.52], [-4.14, 4.42, 9.69], [0.0, 5.91, 11.75], [2.08, 7.37, 11.66], [-2.07, 2.93, 13.76], [-4.15, 4.4, 13.76], [0.0, 5.86, 15.83], [2.07, 7.33, 15.83], [-2.07, 2.93, 17.91], [-4.15, 4.4, 17.91], [0.0, 5.86, 19.98], [2.07, 7.33, 19.98], [-2.07, 2.93, 22.05], [-4.15, 4.4, 22.05], [0.02, 5.96, 24.06], [2.13, 7.35, 24.09], [-1.9, 3.08, 26.03], [-4.13, 4.31, 26.25], [-0.26, 7.42, 28.04], [-0.8, 1.98, 28.07], [-2.59, 5.84, 40.52], [-3.97, 8.77, 39.4], [-3.62, 4.37, 37.44], [-5.0, 7.31, 36.34], [-2.58, 5.84, 34.36], [-3.79, 8.79, 33.08], [-3.57, 4.41, 31.55], [-4.97, 7.63, 29.89], [-10.19, 14.63, 40.52], [0.87, 5.84, 39.4], [-11.22, 13.17, 37.44], [-0.17, 4.37, 36.34], [-10.25, 14.66, 34.3], [0.8, 5.84, 33.09], [-11.4, 13.12, 30.97], [0.08, 4.37, 29.11], [-0.51, 8.77, 40.52], [-6.04, 5.84, 39.4], [-1.55, 7.3, 37.44], [-2.93, 10.24, 36.34], [-0.53, 8.76, 34.24], [-6.08, 5.98, 33.09], [-1.55, 7.12, 30.88], [-2.29, 10.31, 29.75], [-12.26, 11.7, 40.52], [-1.21, 2.9, 39.4], [-9.15, 16.1, 37.44], [1.91, 7.31, 36.34], [-12.27, 11.61, 34.2], [-1.09, 2.89, 33.2], [-9.25, 16.01, 31.28], [1.84, 7.47, 30.19], [-7.42, 8.77, 40.52], [-8.8, 11.7, 39.4], [-4.31, 13.17, 37.44], [-9.84, 10.24, 36.34], [-7.43, 8.85, 34.16], [-8.95, 11.8, 33.2], [-4.18, 13.19, 30.75], [-10.01, 10.14, 30.51], [-5.35, 11.7, 40.52], [-6.73, 14.63, 39.4], [-6.39, 10.23, 37.44], [-7.76, 13.17, 36.34], [-5.25, 11.68, 34.34], [-6.74, 14.39, 33.17], [-6.29, 10.4, 31.35], [-7.95, 13.06, 29.81]], "largest_force_eV_per_A": 0.073}, "notes_on_the_results": {"warnings": ["The Fermi level has reached r²SCAN's own conduction band, whose carriers hold it back, so the barriers are less sure. The edges are read just behind the relaxed atoms.", "A negative barrier's size isn't reliable, since the edges were corrected after the charge had settled, and the k-mesh misses the band's extremum. It means that there is little or no barrier, and that the other is about the gap.", "The joined cell has rearranged, moving an atom of Cd in CdS by 2.0 Å, and another search could end elsewhere."]}, "run_times": ["structure search with the learned potential PET-MAD and D3 (158 atoms): 397 s on 16 vCPUs (AMD EPYC).", "r²SCAN+rVV10 potentials and edges of a bulk crystal in our DFT code (2 atoms): 13 s on 16 vCPUs (Intel Xeon).", "HSE06 band edges of a bulk crystal in our DFT code (2 atoms): 7 s on 16 vCPUs (Intel Xeon).", "r²SCAN+rVV10 relaxation of a slab in our DFT code, 3 runs (48 to 158 atoms): 50 to 773 s each on 16 vCPUs (AMD EPYC, Intel Xeon).", "r²SCAN+rVV10 single point of a slab in our DFT code (158 atoms): 406 s on 60 vCPUs (Intel Xeon).", "r²SCAN+rVV10 single point of a slab in our DFT code, 2 runs (48 to 110 atoms): 111 to 171 s each on 16 vCPUs (AMD EPYC, Intel Xeon)."]}